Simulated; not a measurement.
{"material": "P-3m1 Ge₂Sb₂Te₅(0001) on R-3m BaGeF₆(11-20)", "family": "junctions of semiconductors and insulators", "design": {"substrate": "BaGeF6", "film": "Ge2Sb2Te5", "fit": 1}, "method": "One abrupt interface between two stoichiometric slabs in vacuum, at 0 K, with the film strained to the substrate. Indices are on the axes of each space group's standard setting. Each crystal was relaxed beforehand in r²SCAN+rVV10 in VASP. The learned potential PET-MAD ranked its faces and endings, and with D3 chose the arrangement, and but for magnetic metals and some other magnets set the film's thinning and inner displacements and each slab's far face, which DFT holds as they are. r²SCAN+rVV10 in our DFT code (PAW, 480 eV, dipole correction) relaxed up to 6 Å on each side of the interface, and the same atoms of each slab alone, for up to three pairs of endings. The values are those of the pair with the highest work of separation less the cost of its two cuts, which is the potential's less what the bare slabs gain in DFT. Band edges are those of the unstrained bulk crystals in HSE06, plus any spin–orbit shift from r²SCAN in VASP, lined up by the atoms' potentials in each slab's middle, and followed to the interface along any field there.", "check_against_measurements": {"summary": "The valence offsets were compared with published measurements on 103 pairs, whatever face was measured, and the conduction offsets on 40, many of them derived from measured gaps. They were 0.91 and 0.93 eV off (root mean square). Half of the valence offsets were within 0.38 eV, but 19 missed by over 1 eV, and the worst by 3.9 eV. Sorted afterwards, those with a face that is said to be made neutral by a partly filled plane, or with a warning of a field, did no better than predicting no change, and those with a gap of over 6 eV were about 1.2 eV off. The work and the dipole are unchecked. About a fifth of the library was added after this comparison: most of its magnets, ordered alloys and semimetals, every crystal of over 24 atoms, and those with Pr, Nd or a noble gas.", "properties": {"valence offset": {"bar": "missed, with a mean error in a change of 0.92 eV, against a bar of 0.35 and 1.76 for predicting no change", "least_change_taken_as_resolved": "0.95 eV"}, "conduction offset": {"bar": "missed, with a mean error in a change of 0.70 eV, against a bar of 0.35 and 1.42 for predicting no change", "least_change_taken_as_resolved": "0.95 eV"}}}, "warnings": ["Spin–orbit coupling may close or invert Ge₂Sb₂Te₅'s gap, which these edges don't allow for, so they may be out by a few tenths of an eV.", "Ge₂Sb₂Te₅ is a small ordered cell, which stands for a crystal whose mixed atoms are usually disordered. Its gap and band edges may differ from a random one's by a few tenths of an eV.", "Nothing tests how far the two crystals would react in time, or whether this interface could be grown. Other faces, endings or oxygen contents can give very different values."], "substrate": {"formula": "BaGeF6", "space_group": "R-3m", "lattice_lengths_A": [7.271, 7.271, 7.058], "face": "(11-20)", "cells_in_the_ending": 1, "outer_planes_before_relaxing": "F₂, BaGeF₂ at 1.3 Å, F₂ at 2.5 Å", "on_the_relaxed_bare_face": "each element's outermost atom lies at a depth of 0.0 Å for F, 1.2 Å for Ge and 1.4 Å for Ba", "hse06_gap_eV": 8.56, "r2scan_rvv10_gap_without_spin_orbit_coupling_eV": 7.0, "spin_orbit_coupling_included": true, "bare_ionisation_energy_eV": 10.7, "bare_electron_affinity_eV": 2.14}, "film": {"formula": "Ge2Sb2Te5", "space_group": "P-3m1", "lattice_lengths_A": [4.243, 4.243, 17.33], "face": "(0001)", "cells_in_the_ending": 1, "outer_planes_before_relaxing": "Te, Sb at 1.7 Å", "on_the_relaxed_bare_face": "each element's outermost atom lies at a depth of 0.0 Å for Te, 1.7 Å for Sb and 5.5 Å for Ge", "note": "The lattice lengths are the unstrained crystal's, and the bare levels the strained film's.", "hse06_gap_eV": 0.33, "r2scan_rvv10_gap_without_spin_orbit_coupling_eV": 0.37, "spin_orbit_coupling_included": true, "bare_ionisation_energy_eV": 4.55, "bare_electron_affinity_eV": 4.21}, "fit": "6 cells of Ge₂Sb₂Te₅(0001) on 3 of BaGeF₆(11-20), with [1-100] along [0001], in 88.9 Å² and 228 atoms; the film is strained by −1.1% and −4.0% in the plane and +2.6% along its normal", "values": {"valence_offset_eV": 6.08, "conduction_offset_eV": -2.14, "work_of_separation_J_per_m2": 0.21, "shortest_distance_across_A": 3.09, "interface_dipole_eV": -0.07, "alignment": "straddling (type I), with the lower conduction edge in Ge₂Sb₂Te₅ and the higher valence edge in Ge₂Sb₂Te₅"}, "standard_errors": {}, "definitions": {"valence_offset_eV": "The film's valence edge less the substrate's.", "conduction_offset_eV": "The film's conduction edge less the substrate's.", "work_of_separation_J_per_m2": "The energy to part the interface into two relaxed slabs, with the film still strained.", "shortest_distance_across_A": "The shortest distance between an atom of the substrate and one of the film.", "interface_dipole_eV": "How far joining raises the film's levels against the substrate's, from where a common vacuum level puts them."}, "search": ["the learned potential PET-MAD, with D3's dispersion, relaxed 32 placings, and has a work of separation of 0.28 J/m² for this one", "BaGeF₆ ends, before relaxing and in one cell of its face, in F₂, BaGeF₂ at 1.3 Å, F₂ at 2.5 Å", "Ge₂Sb₂Te₅ ends, before relaxing and in one cell of its face, in Te, Sb at 1.7 Å"], "other_endings": [], "bonding": "shortest distance across 3.09 Å (Te–F, the film's atom first); contacts within 1.17 times their covalent radii and 0.7 Å of both atoms' shortest: none", "structure": {"cell_A": [[3.451, 6.157, 0.0], [-10.986, 6.157, 0.0], [0.0, 0.0, 67.2]], "symbols": "F F Ba Ge F F F F F F Ba Ge F F F F F F Ba Ge F F F F F F Ba Ge F F F F F F Ba Ge F F F F F F Ba Ge F F F F F F Ba Ge F F F F F F Ba Ge F F F F F F Ba Ge F F F F F F Ba Ge F F F F F F Ba Ge F F F F F F Ba Ge F F F F F F Ba Ge F F F F F F Ba Ge F F F F F F Ba Ge F F F F Te Sb Te Ge Te Ge Te Sb Te Te Sb Te Ge Te Ge Te Sb Te Te Sb Te Ge Te Ge Te Sb Te Te Sb Te Ge Te Ge Te Sb Te Te Sb Te Ge Te Ge Te Sb Te Te Sb Te Ge Te Ge Te Sb Te Te Sb Te Ge Te Ge Te Sb Te Te Sb Te Ge Te Ge Te Sb Te Te Sb Te Ge Te Ge Te Sb Te Te Sb Te Ge Te Ge Te Sb Te Te Sb Te Ge Te Ge Te Sb Te Te Sb Te Ge Te Ge Te Sb Te", "substrate_atoms": 120, "positions_from_the_learned_potential_A": [[-3.33, 9.94, 7.38], [-5.57, 8.53, 7.39], [-1.36, 6.15, 8.74], [-4.45, 9.23, 8.57], [-3.62, 7.61, 8.6], [-5.27, 10.86, 8.6], [-5.56, 8.62, 9.88], [-3.34, 9.85, 9.88], [-2.62, 6.74, 11.08], [-9.73, 5.57, 11.09], [-2.04, 9.23, 12.28], [-3.77, 6.16, 12.35], [-7.85, 4.51, 12.33], [-4.5, 7.8, 12.33], [-9.74, 5.57, 13.59], [-2.61, 6.74, 13.59], [-3.29, 9.82, 14.71], [-5.61, 8.65, 14.71], [-1.36, 6.16, 15.97], [-4.45, 9.24, 15.97], [-3.71, 7.59, 15.97], [-5.18, 10.88, 15.97], [-5.61, 8.65, 17.22], [-3.29, 9.82, 17.22], [-2.61, 6.74, 18.35], [-9.74, 5.57, 18.35], [-2.04, 9.23, 19.58], [-3.77, 6.15, 19.58], [-7.84, 4.52, 19.61], [-4.51, 7.79, 19.63], [-9.72, 5.56, 20.86], [-2.62, 6.76, 20.85], [-3.36, 9.85, 22.03], [-5.6, 8.64, 22.1], [-6.16, 6.16, 23.11], [-4.44, 9.24, 23.36], [-3.63, 7.61, 23.33], [-5.25, 10.87, 23.4], [-5.5, 8.56, 24.61], [-6.71, 3.78, 24.5], [-8.14, 9.94, 7.38], [0.61, 2.37, 7.39], [-6.17, 6.15, 8.74], [-9.26, 9.23, 8.57], [-8.43, 7.61, 8.6], [0.9, 4.7, 8.6], [0.62, 2.46, 9.88], [-8.15, 9.85, 9.88], [-7.43, 6.74, 11.08], [-0.1, 5.57, 11.09], [-6.85, 9.23, 12.28], [-8.58, 6.16, 12.35], [1.78, 4.51, 12.33], [-9.31, 7.8, 12.33], [-0.11, 5.57, 13.59], [-7.42, 6.74, 13.59], [-8.1, 9.82, 14.71], [0.57, 2.49, 14.71], [-6.17, 6.16, 15.97], [1.73, 3.08, 15.97], [-8.52, 7.59, 15.97], [0.99, 4.73, 15.97], [0.57, 2.49, 17.22], [-8.1, 9.82, 17.22], [-7.42, 6.74, 18.35], [-0.11, 5.57, 18.35], [-6.86, 9.24, 19.59], [-8.58, 6.16, 19.58], [1.79, 4.52, 19.62], [-9.32, 7.8, 19.62], [-0.1, 5.55, 20.86], [-7.44, 6.76, 20.86], [-8.15, 9.87, 22.14], [0.63, 2.45, 22.14], [-10.98, 6.16, 23.16], [-9.25, 9.24, 23.44], [-8.4, 7.63, 23.44], [0.87, 4.69, 23.44], [0.63, 2.36, 24.65], [-8.15, 9.96, 24.65], [-1.97, 3.78, 7.38], [-4.21, 2.37, 7.39], [-7.53, 12.31, 8.74], [-3.09, 3.07, 8.57], [-2.26, 1.45, 8.6], [-3.91, 4.7, 8.6], [-4.19, 2.46, 9.88], [-1.97, 3.69, 9.88], [2.2, 6.74, 11.08], [-4.92, 5.57, 11.09], [-0.68, 3.08, 12.28], [1.05, 6.16, 12.35], [-3.04, 4.51, 12.33], [0.32, 7.8, 12.33], [-4.93, 5.57, 13.59], [2.2, 6.74, 13.59], [-1.93, 3.67, 14.71], [-4.25, 2.49, 14.71], [-0.0, 0.0, 15.97], [-3.09, 3.08, 15.97], [-2.35, 1.43, 15.97], [-3.82, 4.73, 15.97], [-4.25, 2.49, 17.22], [-1.93, 3.67, 17.22], [2.2, 6.74, 18.35], [-4.93, 5.57, 18.35], [-0.68, 3.07, 19.59], [1.05, 6.15, 19.58], [-3.02, 4.52, 19.62], [0.31, 7.79, 19.62], [-4.91, 5.56, 20.85], [2.19, 6.76, 20.86], [-1.93, 3.68, 22.12], [-4.17, 2.48, 22.05], [-1.36, 6.16, 23.11], [-3.09, 3.08, 23.38], [-2.28, 1.45, 23.41], [-3.9, 4.72, 23.36], [-0.82, 8.55, 24.53], [-2.02, 3.77, 24.64], [-6.15, 10.16, 59.82], [-4.87, 8.13, 58.06], [-7.17, 4.05, 55.99], [-6.11, 10.23, 54.3], [-4.85, 8.19, 52.54], [-7.15, 4.08, 50.78], [-6.1, 10.25, 49.08], [-4.84, 8.2, 47.0], [-7.13, 4.11, 45.25], [-6.12, 10.2, 42.04], [-4.86, 8.16, 40.29], [-7.16, 4.07, 38.21], [-6.11, 10.23, 36.51], [-4.85, 8.19, 34.75], [-7.15, 4.08, 32.99], [-6.09, 10.26, 31.32], [-4.83, 8.24, 29.22], [-7.12, 4.16, 27.51], [1.18, 6.05, 59.82], [-8.54, 10.18, 58.06], [-10.83, 6.1, 55.99], [1.22, 6.12, 54.3], [-8.51, 10.24, 52.54], [-10.81, 6.13, 50.78], [1.23, 6.15, 49.08], [-8.5, 10.25, 47.0], [-10.79, 6.16, 45.25], [1.2, 6.1, 42.04], [-8.52, 10.22, 40.29], [-10.82, 6.12, 38.21], [1.22, 6.12, 36.51], [-8.51, 10.24, 34.75], [-10.81, 6.13, 32.99], [1.23, 6.17, 31.3], [-8.5, 10.28, 29.2], [-10.77, 6.21, 27.49], [-9.7, 8.1, 59.82], [-8.43, 6.07, 58.06], [-7.27, 8.15, 55.99], [-9.66, 8.18, 54.3], [-8.41, 6.13, 52.54], [-7.26, 8.18, 50.78], [-9.65, 8.2, 49.08], [-8.4, 6.15, 47.0], [-7.23, 8.22, 45.25], [-9.68, 8.15, 42.04], [-8.41, 6.11, 40.29], [-7.26, 8.17, 38.21], [-9.66, 8.18, 36.51], [-8.41, 6.13, 34.75], [-7.26, 8.18, 32.99], [-9.64, 8.22, 31.33], [-8.36, 6.19, 29.24], [-7.23, 8.25, 27.47], [-2.48, 8.1, 59.82], [-1.21, 6.07, 58.06], [-3.51, 2.0, 55.99], [-2.45, 8.18, 54.3], [-1.19, 6.13, 52.54], [-3.49, 2.03, 50.78], [-2.44, 8.2, 49.08], [-1.18, 6.15, 47.0], [-3.47, 2.06, 45.25], [-2.46, 8.15, 42.04], [-1.19, 6.11, 40.29], [-3.49, 2.02, 38.21], [-2.45, 8.18, 36.51], [-1.19, 6.13, 34.75], [-3.49, 2.03, 32.99], [-2.43, 8.22, 31.31], [-1.14, 6.19, 29.2], [-3.41, 2.11, 27.5], [-2.38, 4.0, 59.82], [-1.11, 1.97, 58.06], [0.05, 4.05, 55.99], [-2.34, 4.07, 54.3], [-1.08, 2.03, 52.54], [0.07, 4.08, 50.78], [-2.33, 4.09, 49.08], [-1.07, 2.04, 47.0], [0.09, 4.11, 45.25], [-2.35, 4.05, 42.04], [-1.09, 2.01, 40.29], [0.06, 4.07, 38.21], [-2.34, 4.07, 36.51], [-1.08, 2.03, 34.75], [0.07, 4.08, 32.99], [-2.32, 4.11, 31.32], [-1.06, 2.1, 29.24], [0.11, 4.16, 27.45], [-6.04, 6.05, 59.82], [-4.77, 4.02, 58.06], [-3.61, 6.1, 55.99], [-6.0, 6.12, 54.3], [-4.74, 4.08, 52.54], [-3.59, 6.13, 50.78], [-5.99, 6.15, 49.08], [-4.73, 4.1, 47.0], [-3.57, 6.16, 45.25], [-6.02, 6.1, 42.04], [-4.75, 4.06, 40.29], [-3.6, 6.12, 38.21], [-6.0, 6.12, 36.51], [-4.74, 4.08, 34.75], [-3.59, 6.13, 32.99], [-5.99, 6.16, 31.31], [-4.71, 4.14, 29.24], [-3.56, 6.22, 27.46]], "relaxed_positions_A": [[-3.33, 9.94, 7.38], [-5.57, 8.53, 7.39], [-1.36, 6.15, 8.74], [-4.45, 9.23, 8.57], [-3.62, 7.61, 8.6], [-5.27, 10.86, 8.6], [-5.56, 8.62, 9.88], [-3.34, 9.85, 9.88], [-2.62, 6.74, 11.08], [-9.73, 5.57, 11.09], [-2.04, 9.23, 12.28], [-3.77, 6.16, 12.35], [-7.85, 4.51, 12.33], [-4.5, 7.8, 12.33], [-9.74, 5.57, 13.59], [-2.61, 6.74, 13.59], [-3.29, 9.82, 14.71], [-5.61, 8.65, 14.71], [-1.36, 6.16, 15.97], [-4.45, 9.24, 15.97], [-3.71, 7.59, 15.97], [-5.18, 10.88, 15.97], [-5.61, 8.65, 17.22], [-3.29, 9.82, 17.22], [-2.61, 6.74, 18.35], [-9.74, 5.57, 18.35], [-2.04, 9.23, 19.63], [-3.77, 6.16, 19.59], [-7.85, 4.51, 19.59], [-4.5, 7.8, 19.61], [-9.73, 5.57, 20.85], [-2.61, 6.73, 20.85], [-3.36, 9.85, 21.96], [-5.59, 8.64, 22.03], [-6.16, 6.17, 23.19], [-4.43, 9.24, 23.29], [-3.63, 7.6, 23.25], [-5.24, 10.87, 23.32], [-5.51, 8.56, 24.53], [-6.69, 3.76, 24.42], [-8.14, 9.94, 7.38], [0.61, 2.37, 7.39], [-6.17, 6.15, 8.74], [-9.26, 9.23, 8.57], [-8.43, 7.61, 8.6], [0.9, 4.7, 8.6], [0.62, 2.46, 9.88], [-8.15, 9.85, 9.88], [-7.43, 6.74, 11.08], [-0.1, 5.57, 11.09], [-6.85, 9.23, 12.28], [-8.58, 6.16, 12.35], [1.78, 4.51, 12.33], [-9.31, 7.8, 12.33], [-0.11, 5.57, 13.59], [-7.42, 6.74, 13.59], [-8.1, 9.82, 14.71], [0.57, 2.49, 14.71], [-6.17, 6.16, 15.97], [1.73, 3.08, 15.97], [-8.52, 7.59, 15.97], [0.99, 4.73, 15.97], [0.57, 2.49, 17.22], [-8.1, 9.82, 17.22], [-7.42, 6.74, 18.35], [-0.11, 5.57, 18.35], [-6.86, 9.24, 19.64], [-8.58, 6.16, 19.59], [1.78, 4.52, 19.6], [-9.31, 7.8, 19.6], [-0.11, 5.57, 20.85], [-7.43, 6.74, 20.85], [-8.15, 9.86, 22.06], [0.62, 2.45, 22.05], [-10.98, 6.16, 23.22], [-9.26, 9.24, 23.36], [-8.42, 7.62, 23.35], [0.89, 4.7, 23.34], [0.6, 2.37, 24.54], [-8.14, 9.94, 24.55], [-1.97, 3.78, 7.38], [-4.21, 2.37, 7.39], [-7.53, 12.31, 8.74], [-3.09, 3.07, 8.57], [-2.26, 1.45, 8.6], [-3.91, 4.7, 8.6], [-4.19, 2.46, 9.88], [-1.97, 3.69, 9.88], [2.2, 6.74, 11.08], [-4.92, 5.57, 11.09], [-0.68, 3.08, 12.28], [1.05, 6.16, 12.35], [-3.04, 4.51, 12.33], [0.32, 7.8, 12.33], [-4.93, 5.57, 13.59], [2.2, 6.74, 13.59], [-1.93, 3.67, 14.71], [-4.25, 2.49, 14.71], [0.0, 0.0, 15.97], [-3.09, 3.08, 15.97], [-2.35, 1.43, 15.97], [-3.82, 4.73, 15.97], [-4.25, 2.49, 17.22], [-1.93, 3.67, 17.22], [2.2, 6.74, 18.35], [-4.93, 5.57, 18.35], [-0.68, 3.08, 19.64], [1.04, 6.16, 19.59], [-3.03, 4.51, 19.6], [0.31, 7.8, 19.59], [-4.92, 5.58, 20.85], [2.19, 6.74, 20.86], [-1.95, 3.67, 22.05], [-4.18, 2.46, 21.99], [-1.37, 6.15, 23.2], [-3.1, 3.07, 23.32], [-2.29, 1.44, 23.34], [-3.9, 4.71, 23.28], [-0.84, 8.55, 24.45], [-2.01, 3.75, 24.54], [-6.15, 10.15, 59.76], [-4.88, 8.12, 58.01], [-7.17, 4.04, 55.94], [-6.11, 10.22, 54.25], [-4.85, 8.18, 52.49], [-7.15, 4.07, 50.73], [-6.1, 10.24, 49.03], [-4.84, 8.19, 46.94], [-7.13, 4.1, 45.19], [-6.13, 10.19, 41.99], [-4.86, 8.15, 40.24], [-7.16, 4.06, 38.16], [-6.11, 10.22, 36.46], [-4.85, 8.18, 34.7], [-7.15, 4.07, 32.94], [-6.09, 10.25, 31.22], [-4.83, 8.24, 29.14], [-7.11, 4.19, 27.45], [1.17, 6.04, 59.76], [-8.54, 10.17, 58.01], [-10.83, 6.09, 55.94], [1.21, 6.11, 54.25], [-8.52, 10.23, 52.49], [-10.82, 6.12, 50.73], [1.22, 6.14, 49.03], [-8.51, 10.24, 46.94], [-10.8, 6.15, 45.19], [1.2, 6.09, 41.99], [-8.52, 10.21, 40.24], [-10.82, 6.11, 38.16], [1.21, 6.11, 36.46], [-8.52, 10.23, 34.7], [-10.82, 6.12, 32.94], [1.23, 6.16, 31.19], [-8.49, 10.3, 29.12], [-10.76, 6.22, 27.39], [-9.71, 8.09, 59.76], [-8.43, 6.06, 58.01], [-7.28, 8.14, 55.94], [-9.67, 8.17, 54.25], [-8.41, 6.12, 52.49], [-7.26, 8.17, 50.73], [-9.66, 8.19, 49.03], [-8.4, 6.14, 46.94], [-7.24, 8.21, 45.19], [-9.68, 8.14, 41.99], [-8.42, 6.1, 40.24], [-7.27, 8.16, 38.16], [-9.67, 8.17, 36.46], [-8.41, 6.12, 34.7], [-7.26, 8.17, 32.94], [-9.64, 8.22, 31.24], [-8.36, 6.2, 29.18], [-7.21, 8.25, 27.4], [-2.49, 8.09, 59.76], [-1.22, 6.06, 58.01], [-3.51, 1.99, 55.94], [-2.45, 8.17, 54.25], [-1.19, 6.12, 52.49], [-3.49, 2.02, 50.73], [-2.44, 8.19, 49.03], [-1.18, 6.14, 46.94], [-3.47, 2.05, 45.19], [-2.46, 8.14, 41.99], [-1.2, 6.1, 40.24], [-3.5, 2.0, 38.16], [-2.45, 8.17, 36.46], [-1.19, 6.12, 34.7], [-3.49, 2.02, 32.94], [-2.43, 8.22, 31.21], [-1.13, 6.19, 29.14], [-3.41, 2.11, 27.44], [-2.38, 3.99, 59.76], [-1.11, 1.96, 58.01], [0.05, 4.04, 55.94], [-2.35, 4.06, 54.25], [-1.09, 2.02, 52.49], [0.06, 4.07, 50.73], [-2.33, 4.08, 49.03], [-1.08, 2.03, 46.94], [0.08, 4.1, 45.19], [-2.36, 4.04, 41.99], [-1.09, 2.0, 40.24], [0.06, 4.06, 38.16], [-2.35, 4.06, 36.46], [-1.09, 2.02, 34.7], [0.06, 4.07, 32.94], [-2.31, 4.1, 31.23], [-1.05, 2.1, 29.16], [0.12, 4.19, 27.38], [-6.04, 6.04, 59.76], [-4.77, 4.01, 58.01], [-3.62, 6.09, 55.94], [-6.01, 6.11, 54.25], [-4.75, 4.07, 52.49], [-3.6, 6.12, 50.73], [-6.0, 6.14, 49.03], [-4.74, 4.09, 46.94], [-3.58, 6.15, 45.19], [-6.02, 6.09, 41.99], [-4.76, 4.05, 40.24], [-3.6, 6.11, 38.16], [-6.01, 6.11, 36.46], [-4.75, 4.07, 34.7], [-3.6, 6.12, 32.94], [-5.99, 6.16, 31.21], [-4.7, 4.15, 29.17], [-3.55, 6.23, 27.36]], "largest_force_eV_per_A": 0.028}, "run_times": ["structure search with the learned potential PET-MAD and D3 (228 atoms): 514 s on 16 vCPUs (Intel Xeon).", "r²SCAN+rVV10 potentials and edges of a bulk crystal in our DFT code, 2 runs (8 to 9 atoms): 5 to 9 s each on 16 vCPUs (AMD EPYC).", "HSE06 band edges of a bulk crystal in our DFT code, 2 runs (8 to 9 atoms): 10 to 17 s each on 16 vCPUs (AMD EPYC, Intel Xeon).", "r²SCAN+rVV10 relaxation of a slab in our DFT code, 3 runs (108 to 228 atoms): 63 to 1,680 s each on 16 vCPUs (AMD EPYC, Intel Xeon).", "r²SCAN+rVV10 single point of a slab in our DFT code, 3 runs (108 to 228 atoms): 106 to 707 s each on 16 vCPUs (AMD EPYC, Intel Xeon)."]}